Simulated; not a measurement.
{"formula": "CdTl2SnPo4", "space_group": "I-42m", "property": "band gap", "method": {"name": "HSE06, without phonons or spin–orbit coupling, but for the values that name the coupling", "program": "dft", "known_error": "In our tests on 27 semiconductors to which it gave under 1 eV, HSE06 missed the measured gap by 0.2 eV on average."}, "notes": ["HSE06's band edges were sought on its k-mesh, at points where the ground state's bands lie at or near their edges, and where its own levels pointed to a narrower gap. So a place that symmetry doesn't fix is usually taken from those bands, and is only rough.", "The change that spin–orbit coupling makes to the gap is from HSE06 made self-consistent with it.", "The gap with the coupling is the one to compare with measurement.", "In our tests on 16 gaps under 4 eV, HSE06 with the coupling was 0.2 eV narrower than measured on average, and it can be 1 eV narrower in an ionic crystal.", "Coordinates of k are in the reciprocal axes of the conventional cell.", "The remaining notes are on the crystal's structure and ground state.", "Nearly all the compounds of Po from which the hull is built are copies of like elements' compounds, so a missing competing phase is likelier than usual."], "caution": "Some of these results are doubtful; see the notes after them.", "values": {"band_gap_eV": 0.3, "gap_type": "indirect", "valence_top_at": "zone-boundary point k = (1, 0, 0)", "conduction_bottom_at": "near k = (0.5, 0.5, 0.27)", "least_direct_gap_eV": 0.45, "least_direct_gap_at": "near k = (0, 0, 0.86)", "band_gap_with_spin_orbit_eV": 0.12, "gap_type_with_spin_orbit": "indirect, but nearly direct", "least_direct_gap_with_spin_orbit_eV": 0.14}, "structure": {"cell": {"a": 8.662, "c": 7.314}, "sites": [["Cd", "2a", 0, 0, 0], ["Tl", "4c", 0, 0.5, 0], ["Sn", "2b", 0, 0, 0.5], ["Po", "8i", 0.186, 0.186, 0.2573]], "relaxed_in": "r²SCAN+rVV10", "starting_structure": "a guess, made by putting other elements into another crystal's structure, with its cell estimated from like compounds, by learned potentials and a fit to DFT's volumes"}, "ground_state": {"method": "r²SCAN+rVV10", "program": "dft", "energy_above_hull_meV_per_atom": 0, "band_gap_eV": 0.15, "band_gap_with_spin_orbit_eV": 0.0, "magnetic_order": "none"}, "notes_on_the_results": {"notes": ["In so narrow a gap the coupling may have inverted the bands, which this calculation doesn't check."]}, "run_times": {"this_property": ["HSE06 single point with band energies, 6 runs (8 atoms): from 59 s (45 k-points, bands at 9 k-points) to 2.0 min (4×4×4 k-mesh, bands at 9 k-points) on 16 vCPUs (Intel Xeon), summing to 8.5 min.", "HSE06+SOC single point with band energies, 6 runs (8 atoms, 45 k-points): from 81 min (bands at 3 k-points) to 2.9 h (bands at 11 k-points) on 32 vCPUs (Intel Xeon), summing to 13 h.", "Together these used 409 vCPU-hours."]}}